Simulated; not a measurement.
{"formula": "Ba6PSe4", "space_group": "Cmcm", "property": "Bader charges", "method": {"name": "r²SCAN+rVV10, with Bader's analysis of the density", "program": "our DFT code", "known_error": "In our tests on over 100 crystals, our DFT code's and VASP's mean charges of an element differed by 0.01 e in the median, and by about 0.3 e at most, in perchlorates, where our DFT code's match a calculation with all the electrons."}, "notes": ["Sites are numbered by element in the order of the structure's list, and are given only where an element's atoms differ by 0.05 e or more.", "A Bader charge is not an oxidation state: in a salt it's usually smaller, and in an alloy it also counts how the atoms share the space.", "Our own script averages the atoms' charges, and gives any maximum of the density on a bond between two like atoms of a non-metal or metalloid to those atoms.", "Electrons between the atoms, as in an electride, count as an atom's unless the density has a maximum there.", "The remaining notes are on the crystal's structure and ground state.", "r²SCAN+rVV10 can give a metal moments that are too large, or that the real one lacks, and can choose the wrong order."], "caution": "The crystal's structure or ground state is in some doubt; see the notes after the results.", "values": {"mean_charges_e": {"Ba": 1.3, "P": -1.96, "Se": -1.46}, "charges_of_unlike_sites_e": {"Ba1": 1.41, "Ba2": 1.22, "Ba3": 1.4, "Ba4": 1.18}, "mean_basin_volumes_Å3": {"Ba": 31.7, "P": 49.5, "Se": 42.6}}, "structure": {"cell": {"a": 4.615, "b": 15.225, "c": 23.352}, "sites": [["Ba", "4a", 0, 0, 0], ["Ba", "4c", 0, 0.1875, 0.25], ["Ba", "8f", 0, 0.2759, 0.5861], ["Ba", "8f", 0, 0.4466, 0.1706], ["P", "4c", 0, 0.8404, 0.25], ["Se", "8f", 0, 0.0888, 0.1266], ["Se", "8f", 0, 0.361, 0.043]], "relaxed_in": "r²SCAN+rVV10", "starting_structure": "a guess, made by putting other elements into a known structure and scaling its cell"}, "ground_state": {"method": "r²SCAN+rVV10", "program": "our DFT code", "energy_above_hull_meV_per_atom": 50, "magnetic_order": "ferromagnetic", "kind_of_order_is_decided_in_this_method": false}, "notes_on_the_results": {"notes": ["The remaining notes are on the crystal's structure and ground state.", "The magnetic order is undecided, since a rougher run with opposed spins, which are slight within the atomic spheres, ended near or below parallel spins and wasn't followed up."]}, "run_times": {"this_property": ["Our DFT code, r²SCAN+rVV10 single point with Bader charges (22 atoms, 225 k-points, spin-polarised): 4.8 min on 16 vCPUs (Intel Xeon)."]}}